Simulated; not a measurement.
{"formula": "FrYS2", "space_group": "P6_3/mmc", "property": "relaxed structure and formation energy", "method": {"name": "r²SCAN+rVV10", "program": "dft", "known_error": "On compounds with a large volume per atom in our tests, it missed measured formation enthalpies by 0.06 eV per atom and volumes by 1.7% on average."}, "notes": ["A learned potential took the relaxation's first steps, and DFT finished it. No distortion of lower symmetry was looked for, except any that an order of spins or orbitals brings, so the crystal may be unstable against one.", "The values with spin–orbit coupling rest on a further run, with no atom moved. All the others leave it out.", "The hull is built from a list of measured and predicted phases of these elements, in the same method. Most of those were relaxed by a learned potential and then loosely by DFT, which in a few left the potential's cell as it was.", "Nearly all the compounds of Fr from which the hull is built are copies of like elements' compounds, so a missing competing phase is likelier than usual.", "Francium has no stable isotope, so this crystal is radioactive.", "The gap in r²SCAN+rVV10 is typically 20 to 30% too narrow, by our tests."], "caution": "Some of these results are doubtful; see the notes after them.", "structure": {"cell": {"a": 4.078, "c": 16.317}, "sites": [["Fr", "2c", "1/3", "2/3", 0.25], ["Y", "2a", 0, 0, 0], ["S", "4f", "1/3", "2/3", 0.5896]], "relaxed_in": "r²SCAN+rVV10", "before_relaxation": {"source": "a guess, made by putting other elements into another crystal's structure, with its cell estimated from like compounds, by learned potentials and a fit to DFT's volumes", "space_group": "P6_3/mmc", "cell": {"a": 4.133, "c": 16.254}, "sites": [["Fr", "2c", "1/3", "2/3", 0.25], ["Y", "2a", 0, 0, 0], ["S", "4f", "1/3", "2/3", 0.5912]]}}, "values": {"formation_energy_eV_per_atom": -2.13, "energy_above_hull_meV_per_atom": 0, "band_gap_eV": 2.45, "gap_is_direct": false, "least_direct_gap_eV": 3.02, "density_g_per_cm3": 5.31, "volume_Å3_per_atom": 29.38, "magnetic_order": "none", "formation_energy_with_spin_orbit_eV_per_atom": -2.133, "band_gap_with_spin_orbit_eV": 2.39, "least_direct_gap_with_spin_orbit_eV": 2.97, "dimensions_of_bonding": 3, "is_polar": false, "nearest_neighbours_Å": {"Y–S": 2.77, "Fr–S": 3.52}, "neighbours": {"Fr": "6 S at 3.52 Å [distorted FrS₆ trigonal prism]", "Y": "6 S at 2.77 Å [YS₆ octahedron, angles 85 to 95°]", "S": "3 Y at 2.77 Å and 3 Fr at 3.52 Å"}, "lowest_mixture_of_other_formulas": [{"formula": "FrY5S8", "space_group": "C2/m", "share_of_atoms": 0.5, "formation_energy_eV_per_atom": -2.338, "structure_is_by_analogy": true}, {"formula": "Fr3YS3", "space_group": "C2/m", "share_of_atoms": 0.5, "formation_energy_eV_per_atom": -1.666, "structure_is_by_analogy": true}], "energy_above_that_mixture_meV_per_atom": -128}, "notes_on_the_results": {"notes": ["Through its 6 S, Y shares edges with 6 Y. That count leaves out Fr.", "The formation energy is relative to bcc Fr (a calculated form, as the solid has never been made), hcp Y (ferromagnetic in r²SCAN+rVV10, unlike the real metal; the moments lower that metal by about 40 meV per Y atom) and orthorhombic S₈.", "Another structure of this formula, one built by analogy with a form of CsDyS₂, in space group R-3m, lies 3 meV per atom above the crystal, which counts as a tie, and has nearly the same volume.", "The relaxed crystal is itself among the listed phases, one built by analogy with a form of CsDyS₂.", "No moments survive from a start with parallel spins.", "The band gap is indirect, from Γ to M. The least direct gap lies at Γ."]}, "run_times": {"relaxation_and_ground_state": ["The learned potential PET-MAD, first guess at the structure, which DFT may not use (8 atoms): 10 s on 4 vCPUs (AMD EPYC).", "r²SCAN+rVV10 single point, 3 runs (8 atoms): from 11 s (50 k-points) to 38 s (72 k-points, spin-polarised) on 4 vCPUs (Intel Xeon), summing to 68 s.", "r²SCAN+rVV10 relaxation (8 atoms, 72 k-points, 5 steps): 55 s on 4 vCPUs (Intel Xeon).", "r²SCAN+rVV10 single point with band energies, 2 runs (8 atoms, 72 k-points): 13 s (bands at 8 k-points) and 23 s (bands at 47 k-points) on 4 vCPUs (Intel Xeon).", "r²SCAN+rVV10+SOC single point with band energies (8 atoms, 50 k-points, bands at 9 k-points): 25 s on 16 vCPUs (Intel Xeon).", "Together these used 18 vCPU-minutes."]}}